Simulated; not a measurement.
{"formula": "KGd2NbO6", "space_group": "C2/m", "property": "orbital make-up of the electronic states", "method": {"name": "r²SCAN, with Löwdin's projections of the states", "program": "our DFT code", "known_error": "In our tests on 61 crystals, our DFT code and VASP agreed within 0.05 eV on a centre and 1 point on a share nine times in ten, but another choice of orbitals often changes a share by 10 to 60% of itself, and typically moves a centre by 0.1 eV, or by 0.3 for an early metal's d and 0.7 for a metal's p."}, "notes": ["Our DFT code projects the states on free atoms' orbitals, made orthogonal by Löwdin's method, and our own script averages over energy, so counts and shares are approximate.", "A shell's centre is the mean energy of the middle 80% of its filled states, over all its element's atoms, and its marks are the means around their 10% and 90% points. Its count includes its share of the bonds, so a formally empty shell has one too.", "What a shell has below the lowest energy that is counted, as in the 2s bands of N, O and F, is left out, so its count can be short.", "r²SCAN puts Gd's filled 4f states about 3 eV too high, and its empty ones too low.", "Energies are from the valence-band top, and states are counted down to −12 eV, or −17 for K 3p. A shell may have gaps between its marks, so its centre is a mean and needn't be a level. Weight in a distant band can pull a mark far out, and the centre too.", "The shares of the highest filled and the lowest empty state are means over any states that are degenerate with them. Those within 0.3 eV can differ, since a flatter band nearby can outweigh that state.", "The rest of the states lies in shells that aren't named, such as most elements' outer s, or in no orbital, as between the atoms. Most metals' empty p shells aren't projected on, so their neighbours' counts and shares take in part of that weight.", "The d shell of Gd is wide enough to take in part of the neighbours' states, so its weight in the filled states can be too high.", "These states are calculated without spin–orbit coupling, which would split Gd 4f.", "The remaining notes are on the crystal's structure and ground state.", "In a wide-gap oxide of Ti, V, Nb, Ta, Mo or W, the gap in r²SCAN is typically 0 to 15% below the measured edge of absorption, by our tests.", "r²SCAN can choose the wrong magnetic order, or give one to a crystal that really has none."], "structure": {"cell": {"a": 12.379, "b": 5.614, "c": 8.597, "beta": 105.76}, "sites": [["K", "4i", 0.1156, 0, 0.4775], ["Gd", "4i", 0.1283, 0, 0.9307], ["Gd", "4i", 0.4126, 0, 0.7993], ["Nb", "4i", 0.3408, 0, 0.2971], ["O", "4g", 0, 0.2501, 0], ["O", "4i", 0.328, 0, 0.5051], ["O", "8j", 0.0476, 0.2648, 0.7111], ["O", "8j", 0.2333, 0.2366, 0.1659]], "relaxed_in": "r²SCAN", "starting_structure": "a guess, made by putting other elements into another crystal's structure, and relaxing or resizing it with learned potentials"}, "values": {"filled_shells": {"K 3p": {"electrons_per_atom": 5.9, "centre_eV": -12.0, "lower_mark_eV": -12.3, "upper_mark_eV": -11.6}, "Gd 5d": {"electrons_per_atom": 1.2, "centre_eV": -2.53, "lower_mark_eV": -3.8, "upper_mark_eV": -0.9}, "Gd 4f": {"electrons_per_atom": 7.1, "centre_eV": -2.25, "lower_mark_eV": -2.6, "upper_mark_eV": -1.6}, "Nb 4d": {"electrons_per_atom": 2.6, "centre_eV": -3.53, "lower_mark_eV": -4.0, "upper_mark_eV": -2.4}, "O 2p": {"electrons_per_atom": 4.9, "centre_eV": -2.01, "lower_mark_eV": -3.7, "upper_mark_eV": -0.5}}, "shares_within_0.3_eV_of_the_valence_band_top_percent": {"O 2p": 87, "Gd 4f": 8, "Gd 5d": 2, "the rest": 2}, "shares_within_0.3_eV_of_the_conduction_band_bottom_percent": {"Nb 4d": 53, "O 2p": 16, "Gd 5d": 13, "Gd 4f": 12, "the rest": 6}, "shares_of_the_highest_filled_state_percent": {"O 2p": 87, "Gd 4f": 10, "Gd 5d": 1, "the rest": 1}, "shares_of_the_lowest_empty_state_percent": {"Nb 4d": 46, "Gd 5d": 23, "O 2p": 15, "Gd 4f": 10, "the rest": 6}}, "ground_state": {"method": "r²SCAN", "program": "our DFT code", "energy_above_hull_meV_per_atom": 0, "magnetic_order": "antiferromagnetic"}, "notes_on_the_results": {"notes": ["The highest energy at which K 3p holds most of the states is −11.58 eV, and the next band begins 7.25 eV above that."]}, "run_times": {"this_property": ["Our DFT code, r²SCAN single point with density of states (20 atoms, 75 k-points, 847-point k-mesh for the density of states, spin-polarised): 3.0 min on 16 vCPUs (AMD EPYC)."]}}